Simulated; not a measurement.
{"property": "binding of a point defect to a dislocation", "host": "Mo", "host_structure": "bcc", "dislocation": "1/2⟨111⟩ 71° mixed dislocation", "burgers_vector": "1/2⟨111⟩, 2.71 Å long", "line": "⟨111⟩", "glide_plane": "{110}", "defect": "S in place of Mo", "series": ["Substitutes for Mo, and its vacancy, at the 1/2⟨111⟩ 71° mixed dislocation in Mo, by defect", "S in place of Mo at the dislocations of Mo, by dislocation", "Substitutional S at the 1/2⟨111⟩ 71° mixed dislocation in bcc elements, by host"], "definition": "The defect's energy in the perfect crystal less that at its best place found at the core, each over the same cell without it, so that a positive value means attraction. The defect is defined by the atoms added and removed, and may take any shape.", "cell": "A periodic cell of 609 atoms, 8.1 Å long along the line, has two straight dislocations of opposite sign. Each lies 22 Å from the nearest other, and the cell was strained to cancel its mean normal stresses across the line, which leaves shear stresses of up to 0.6 GPa. One dislocation takes the defect.", "method": "Plane-wave PAW DFT in our DFT code, at 0 K, with no vibrations or spin–orbit coupling. Every run has a cutoff of 330 eV (the middle of its fade, and below the program's default for many elements) and Gaussian smearing of 0.25 eV. PBEsol relaxed the structures, at its own lattice. The values in r²SCAN and RPBE are single points on those, scaled to each one's own volume. Each supercell's energy follows our DFT code's search for lower electronic states, magnetic ones included. The reference is a perfect supercell of 216 atoms with the same length along the line. Forces are under 0.02 eV/Å, with the atoms over 11 Å across the line from the defect held, on a 1×1×2 k-mesh that is shifted by a quarter step. Half-shifted meshes of 2×2×8 and 3×3×8 in the two cells, run from the same moments with no new search, change PBEsol's binding by +0.18 eV, which is added to each method's value. They also decide between places within 0.08 eV.", "search": "At the core the learned potential PET-MAD made 33 relaxations, from unlike sites and from random leaps. DFT relaxed 6 structures: the lowest of those and some sites picked for their strain or bonding. The perfect crystal was searched likewise, with 2 in DFT.", "known_errors": "This kind of calculation narrowly missed its check against measurements. r²SCAN gave 9 of 13 bindings within a factor of 1.5 (median error 18%), while H in Al, N in Fe, O in Ta and Ag in Al were 36 to 70% too weak. Differences between like cases had 13 of 16 signs right, but a median error of 53%, where 50% was allowed. That covers only the hosts Al, Fe, Ni, Cu, Ag, Ta and W. In a test with embedded-atom potentials, this cell bound a vacancy 9% more strongly in W and 9% more strongly in Fe than a cell over twice as wide. In 5 DFT repeats, a line at least half as long again changed the binding by 0.015 eV (3%) on average. In 11 random cases, a search twice as wide and from another seed changed none by over 0.03 eV (3%). On nine bindings in Al, Cu, Mo and W, eight of them in smaller cells, r²SCAN in VASP differed by 0.012 eV (2%) on average, and by at most 0.035 eV (9%). On 27 in Al, Nb and Ta it differed by 0.029 eV (4%) on average, and most for Fe, whose moments differed too: by 0.12 eV (14%) in Ta, and by 0.23 eV in Nb, where our DFT code found no binding. In 58 tests of r²SCAN, PBEsol and RPBE on small cells, these settings gave forces within 0.5% of those at 600 eV with the default cores.", "binding_energy_eV": {"PBEsol": 1.82, "r²SCAN": 2.05, "RPBE": 1.81}, "agreement": "All find attraction. They span 0.24 eV, or 13% of their mean size.", "by_place": {"about": "PBEsol's binding at each unlike place that it relaxed, on the relaxations' mesh, plus the finer meshes' change of the best place's binding. So the other rows can be 0.1 eV off.", "columns": ["x from the core's middle (Å)", "y", "the clean site's volume (% over the crystal's)", "nearest atoms", "binding (eV)"], "rows": [[-1.0, -0.2, -3.4, "7 Mo at 2.32–2.83 Å", 1.82], [1.1, -0.2, -3.1, "7 Mo at 2.32–2.84 Å", 1.78], [-1.6, 2.1, 12.4, "8 Mo at 2.46–3.00 Å", 0.92], [0.0, -2.7, -4.9, "10 Mo at 2.49–3.11 Å", 0.68], [-18.5, 0.3, 0.0, "14 Mo at 2.60–3.22 Å", 0.11, "between the dislocations"]]}, "structures_in_PBEsol": {"about": "Of the main states. Atoms are given in Å from the guest, with z along the line, and at the core y normal to {110}. The crystal's nearest neighbours are 2.71 Å apart. A Löwdin charge depends on its basis, and suits only a comparison of the two places.", "clean_core": {"atoms_unlike_the_crystal's_by_common_neighbour_analysis_in_2.71_ang_of_line": {"other": 4}}, "at_the_core": {"ang_from_the_core's_middle": 1.1, "side": "the extra half-plane's (compressed)", "clean_site's_Voronoi_volume_percent_over_the_crystal's": -3.4, "nearest_atoms": "7 Mo at 2.32–2.83 Å", "ang_off_its_site": 0.39, "host_atoms_that_moved_over_0.3_bonds": 0, "Lowdin_charge_e": 0.05, "moment_added_to_the_cell_muB": 0.0, "atoms": ["S 0.00 0.00 0.00", "Mo 2.05 -0.25 1.06", "Mo -2.27 -0.12 -0.53", "Mo -0.10 -0.32 -2.48", "Mo -0.32 2.04 1.43", "Mo -0.42 2.12 -1.29", "Mo 2.18 -0.26 -1.62", "Mo 1.06 -2.53 -0.68", "Mo -0.10 -0.30 2.94", "Mo -1.34 -2.46 1.18", "Mo -2.40 -0.13 2.16", "Mo -1.36 -2.51 -1.53", "Mo 1.06 -2.55 2.03", "Mo 2.75 2.12 -0.06", "Mo -3.19 2.20 0.46"]}, "in_the_perfect_crystal": {"nearest_atoms": "14 Mo at 2.65–3.18 Å", "ang_off_its_site": 0.02, "host_atoms_that_moved_over_0.3_bonds": 0, "Lowdin_charge_e": -0.08, "moment_added_to_the_cell_muB": 0.0, "atoms": ["S 0.00 0.00 0.00", "Mo -1.26 -2.16 0.89", "Mo 1.26 -2.16 -0.90", "Mo 2.51 0.02 0.89", "Mo -2.52 0.02 -0.90", "Mo -0.01 0.02 2.69", "Mo 0.00 0.02 -2.69", "Mo 1.26 2.20 -0.90", "Mo -1.27 2.21 0.90", "Mo 1.29 -2.21 1.83", "Mo -1.30 -2.21 -1.84", "Mo 2.58 0.02 -1.84", "Mo -2.59 0.02 1.83", "Mo 1.29 2.26 1.83", "Mo -1.29 2.26 -1.83"]}}, "run_times": ["PBEsol relaxation of the host alone in the dipole's cell, with a search for lower electronic states, in our DFT code (609 atoms): 175 s on one H200.", "a search of a defect's sites and shapes, with the learned potential PET-MAD, 2 runs (216 to 609 atoms): 66 to 148 s each on 16 vCPUs (AMD EPYC, Intel Xeon).", "PBEsol relaxation of the defect in the dipole's cell, with a search for lower electronic states, in our DFT code, 6 runs (609 atoms): 167 to 194 s each on one H200.", "PBEsol single point of the host alone in the dipole's cell, on a finer mesh, in our DFT code (609 atoms): 94 s on one H100.", "PBEsol single point of the defect in the dipole's cell, on a finer mesh, in our DFT code, 2 runs (609 atoms): 86 to 89 s each on one H200.", "r²SCAN single point of the defect in the dipole's cell, with a search for lower electronic states, in our DFT code (609 atoms): 262 s on one H200.", "r²SCAN single point of the host alone in the dipole's cell, with a search for lower electronic states, in our DFT code (609 atoms): 256 s on one H100.", "RPBE single point of the defect in the dipole's cell, with a search for lower electronic states, in our DFT code (609 atoms): 146 s on one H200.", "RPBE single point of the host alone in the dipole's cell, with a search for lower electronic states, in our DFT code (609 atoms): 140 s on one H200.", "PBEsol relaxation of the host alone in the perfect supercell, with a search for lower electronic states, in our DFT code (216 atoms): 694 s on 16 vCPUs (AMD EPYC).", "PBEsol relaxation of the defect in the perfect supercell, with a search for lower electronic states, in our DFT code, 2 runs (216 atoms): 760 to 769 s each on 16 vCPUs (AMD EPYC).", "PBEsol single point of the host alone in the perfect supercell, on a finer mesh, in our DFT code (216 atoms): 24 s on one H100.", "PBEsol single point of the defect in the perfect supercell, on a finer mesh, in our DFT code (216 atoms): 31 s on one H200.", "r²SCAN single point of the defect in the perfect supercell, with a search for lower electronic states, in our DFT code (216 atoms): 1,432 s on 16 vCPUs (AMD EPYC).", "r²SCAN single point of the host alone in the perfect supercell, with a search for lower electronic states, in our DFT code (216 atoms): 1,395 s on 16 vCPUs (AMD EPYC).", "RPBE single point of the defect in the perfect supercell, with a search for lower electronic states, in our DFT code (216 atoms): 740 s on 16 vCPUs (AMD EPYC).", "RPBE single point of the host alone in the perfect supercell, with a search for lower electronic states, in our DFT code (216 atoms): 748 s on 16 vCPUs (AMD EPYC)."]}